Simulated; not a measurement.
{"reaction": "Si(CH3)3(N(CH3)2) + CH3OH → Si(CH3)3(OCH3) + HN(CH3)2", "what": "Protolysis in the gas: the CH3O of CH3OH takes the place of N(CH3)2 on Si, and that leaves with its H.", "about": "One reaction of two uncharged molecules in the gas. The first is a precursor for atomic layer or chemical vapour deposition, a fragment of one or the product of its earlier exchanges, and the other a co-reactant, etchant, by-product or radical that it may meet. Such reactions run where doses overlap, and are only analogues of those on a surface. The reaction was listed by rule, so the same pair may react faster in another way, and its molecules may never have been made. Each is taken as a monomer, though some, such as BH3 and many of Al's, dimerise. Formulas show which atoms are joined, and no multiple bonds.", "method": {"program": "PySCF 2.15.1, in Gaussian basis sets with density fitting. Elements beyond Kr have scalar-relativistic core potentials, and lighter ones no relativity.", "search": "The learned potential OrbMol-v2 searched each molecule's shapes, conformers and spins. It sought the path from random guesses with the bonds half made, and by drawing the free molecules together, and followed each saddle down on both sides. Isomers of one complex are taken to interconvert freely.", "structures": "The lowest few forms of each molecule and the lowest path's saddles were relaxed in ωB97X-D3(BJ), in def2-TZVP with def2-SVP on C and H. So were that path's intermediates, and the reactants' complex and the deepest one where the potential binds them by over 34 kJ/mol, in one whole spin. That functional also gave the harmonic vibrations (by finite differences), the dipoles, the Mayer bond orders and the Hirshfeld charges, whose free atoms are spherical, spin-restricted Hartree–Fock ones.", "energies": "Single points on those structures in def2-TZVPD, with no counterpoise correction. ωB97M-V is the main method, and each molecule has the spin that is lowest in it. Open shells are unrestricted, and so is a singlet saddle, pair's complex or molecule with a partly filled d shell, where ωB97X-D3(BJ) finds that lower. Those states were tested for stability only in that functional, from which the others start. The d⁰ molecules of Cr, Ru and Os were tested too, unless a doubt says otherwise, but are taken as open shells only where all four functionals prefer that by 8 kJ/mol or more, since exact exchange favours it. Other singlet molecules are restricted and untested. r²SCAN has no exact exchange, and usually puts barriers too low. Spin–orbit coupling is left out, but for the levels of free O, OH and halogen atoms, which are from separate first-order PBE0 runs in our DFT code.", "CCSD(T)": "On restricted Hartree–Fock orbitals with a frozen core, in def2-TZVPP, plus MP2's change on going to def2-QZVPP. It isn't extrapolated to a complete basis. Transition metals' outer s and p shells, and the d shells of Ga to Br and In to I, are correlated in these valence bases with no counterpoise correction, which overbinds their saddles and complexes (by up to 26 kJ/mol, or 39%, in a few tests in MP2).", "thermal_terms": "Ideal gases at 1 bar, of rigid rotors with unscaled harmonic vibrations, each in one conformer. The entropy of modes under about 100 cm⁻¹ is damped by Grimme's formula. All the methods share these terms.", "rates": "Transition-state theory from the free reactants over each saddle, with Eckart's tunnelling. That is in series with their meeting, as hard spheres 5 Å across, and with the products' parting, by detailed balance with such a meeting (or for a single product, with its falling apart at kT/h). They're forward rates, in the limit of high pressure, with any complex in a steady state. An error of 10 kJ/mol changes one eightfold at 300 °C. The shared entropies' error can be tenfold too, and isn't in the spread."}, "known_errors": ["Against measurements on small molecules, ωB97M-V missed three of our five marks. Its reaction enthalpies are off by 7 kJ/mol on average (8%) in 27 cases with no transition metal, which passed, and by 20 (24%) in 14 with one, which missed. Its 16 rates of abstraction are off threefold on average, which passed. Its 12 other rates are off twentyfold, and their changes between like cases by 106%, which missed. The worst are its only two of transition metals: Ti(NMe2)4 with NH3 is ten million times too slow, for no known reason, and Fe(CO)4 with H2, which changes spin, 20,000 times too fast. Its 20 activation energies are off by 7 kJ/mol (42%), which missed. In that order CCSD(T), which lacks that Ti case, is off by 6%, 16%, elevenfold, eightfold and 21%. Four more cases have no calculated rate. Nearly all the rates are of silanes and germanes, and none is of Mo, W, Ru, Rh or Ir, nor of an exchange between centres, a silylation, an addition to an oxo or a transfer of O.", "In 47 random cases with a rate, most of them small, a separate search from other random starts gave one over ten times higher in 1 (2%), by 300,000 times, and over ten times lower in 2.", "DFT refines only the potential's lowest saddle for a stage, unless that fails. "], "molecules": {"Si(CH3)3(N(CH3)2)": {"spin": "singlet", "reacting_bonds": ["Si–N 1.74 Å, order 1.07"], "charges_e": ["Si +0.41"], "dipole_D": 0.31, "symmetry_number": 1}, "CH3OH": {"spin": "singlet", "reacting_bonds": ["H–O 0.96 Å, order 0.98"], "dipole_D": 1.78, "symmetry_number": 1}, "Si(CH3)3(OCH3)": {"spin": "singlet", "reacting_bonds": ["Si–O 1.66 Å, order 1.12"], "charges_e": ["Si +0.43"], "dipole_D": 1.14, "symmetry_number": 1}, "HN(CH3)2": {"spin": "singlet", "reacting_bonds": ["H–N 1.01 Å, order 0.98"], "dipole_D": 1.07, "symmetry_number": 1}}, "reaction_enthalpy_at_298_K_kJ_mol": {"ωB97M-V": -50.1, "PW6B95-D3(BJ)": -51.1, "PBE0-D3(BJ)": -47.1, "r²SCAN-D4": -52.9, "CCSD(T)": -49.4, "range": "5.8 kJ/mol, 12% of their mean size", "signs": "agree"}, "of_which_zero_point_kJ_mol": 2.8, "reaction_entropy_at_298_K_J_mol_K": 6.4, "ωB97M-V_reaction_free_energy_at_1_bar_kJ_mol": {"100 °C": -52.4, "200 °C": -53.0, "300 °C": -53.5, "400 °C": -53.9}, "paths": [{"whole_spin": "singlet", "tries": 128, "path": "The lowest found. A lower one may exist.", "stages": [{"saddle_between": "the reactants' complex and the products' complex, by descents on the potential, whose saddle is like this one", "imaginary_mode_cm-1": "580i", "enthalpy_over_the_free_reactants_at_298_K_kJ_mol": {"ωB97M-V": 70.7, "PW6B95-D3(BJ)": 73.8, "PBE0-D3(BJ)": 67.4, "r²SCAN-D4": 62.0, "range": "11.8 kJ/mol, 17% of their mean size", "signs": "agree"}, "of_which_zero_point_kJ_mol": -0.8, "entropy_at_298_K_J_mol_K": -177.8, "parting": ["Si–N 1.89 Å, order 0.77", "H–O 1.33 Å, order 0.37"], "forming": ["Si–O 2.25 Å, order 0.39", "H–N 1.16 Å, order 0.60"], "charge_on_the_first_reactants_atoms_e": 0.19, "structure_Å": "C 0.00 0.00 0.00; H 0.50 0.63 0.75; H 0.54 0.09 -0.96; H 0.05 -1.05 0.33; N -1.40 0.42 -0.14; C -2.17 -0.49 -0.99; H -2.17 -1.51 -0.55; H -3.21 -0.14 -1.07; H -1.74 -0.54 -2.00; Si -1.65 2.25 -0.50; C -3.45 2.73 -0.65; H -3.69 3.09 -1.66; H -4.12 1.89 -0.41; H -3.69 3.53 0.07; C -0.45 3.45 0.30; H 0.35 2.91 0.83; H 0.02 4.12 -0.44; H -0.97 4.05 1.06; C -1.06 2.24 -2.31; H -1.67 1.60 -2.97; H -1.13 3.27 -2.71; H -0.01 1.93 -2.42; C -3.16 2.11 2.46; H -3.20 3.21 2.57; H -4.15 1.78 2.10; H -3.04 1.70 3.49; O -2.11 1.72 1.64; H -1.87 0.64 0.90"}]}], "rates": {"°C": [100, 200, 300, 400], "log10_rate_constant_cm3_per_molecule_and_s": {"ωB97M-V": [-25.5, -23.3, -21.8, -20.8], "PW6B95-D3(BJ)": [-26.0, -23.7, -22.1, -21.0], "PBE0-D3(BJ)": [-25.1, -22.9, -21.5, -20.5], "r²SCAN-D4": [-24.3, -22.3, -21.0, -20.1], "range": [1.7, 1.4, 1.1, 0.9]}, "ωB97M-V_log10_chance_per_collision": [-16.2, -14.0, -12.6, -11.5], "ωB97M-V_limited_at_300_°C_by": "a saddle", "ωB97M-V_tunnelling_factor_at_the_highest_saddle": [1.2, 1.1, 1.1, 1.1]}, "run_times": ["search over shapes, conformers and spins, with the learned potential OrbMol-v2, 4 runs (6 to 22 atoms): 12 to 74 s each on 4 vCPUs (AMD EPYC).", "ωB97X-D3(BJ) relaxations and vibrations, and single points in four functionals, in PySCF, 2 runs (18 to 22 atoms): 464 to 660 s each on 8 vCPUs (AMD EPYC).", "ωB97X-D3(BJ) relaxations and vibrations, and single points in four functionals, in PySCF, 2 runs (6 to 10 atoms): 31 to 95 s each on 4 vCPUs (AMD EPYC).", "search for a reaction's path, with the learned potential OrbMol-v2, 2 runs (28 atoms): 587 to 1,183 s each on 16 vCPUs (AMD EPYC, Intel Xeon).", "ωB97X-D3(BJ) saddle search and vibrations, and single points in four functionals, in PySCF (28 atoms): 3,652 s on 8 vCPUs (AMD EPYC).", "CCSD(T) in a triple-zeta basis, and MP2 in that and a quadruple-zeta one, in PySCF (22 atoms): 2,165 s on 32 vCPUs (AMD EPYC).", "CCSD(T) in a triple-zeta basis, and MP2 in that and a quadruple-zeta one, in PySCF, 2 runs (6 to 10 atoms): 21 to 91 s each on 4 vCPUs (AMD EPYC).", "CCSD(T) in a triple-zeta basis, and MP2 in that and a quadruple-zeta one, in PySCF (18 atoms): 2,697 s on 16 vCPUs (AMD EPYC)."]}